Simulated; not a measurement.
{"material": "Pnma SrCaSn(100) on P2₁2₁2₁ Rb₂Se₅(001)", "family": "junctions of semiconductors and insulators", "design": {"substrate": "Rb2Se5", "film": "SrCaSn", "fit": 1}, "method": "Our DFT code. r²SCAN+rVV10 with PAW at 480 eV and a dipole correction, on two stoichiometric slabs that meet at one interface, in vacuum. A metal's slab is about 12 Å thick, and another's about 18 to 22 Å, or less in the densest crystals. The learned potential PET-MAD, with D3, thins the strained film, relaxes each slab's far face, and searches the placings of a few stored endings. It moves a magnetic metal, and some other magnets, only as a whole, and those thin as a usual metal does. For up to three pairs of endings, DFT then relaxes up to 6 Å on each side of the interface, with the rest of the film rigid, and the same atoms of each slab alone. The values are those of the pair with the highest work of separation less the cost of its two cuts, which is the potential's less what the bare slabs gain in DFT. Band edges are the unstrained bulk crystals' in HSE06, plus spin–orbit shifts from r²SCAN in VASP where an element is as heavy as Cu (in a magnet, only with Se, Br, Te or I). They are lined up by the atoms' potentials in each slab's middle, and followed to the interface along any field there. Where a metal's carriers enter r²SCAN's own bands, they are read just behind the relaxed atoms. The crystals were relaxed once beforehand in VASP's r²SCAN+rVV10, and PET-MAD ranked their faces.", "check_against_measurements": {"summary": "The valence offsets were compared with published measurements on 103 pairs, whatever face was measured, and the conduction offsets on 40, many of them derived from measured gaps. They were 0.91 and 0.93 eV off (root mean square). Half of the valence offsets were within 0.38 eV, but 19 missed by over 1 eV, and the worst by 3.9 eV. Sorted afterwards, those with a face that is said to be made neutral by a partly filled plane, or with a warning of a field, did no better than predicting no change, and those with a gap of over 6 eV were about 1.2 eV off. The work and the dipole are unchecked. About a fifth of the library was added after this comparison: most of its magnets, ordered alloys and semimetals, every crystal of over 24 atoms, and those with Pr, Nd or a noble gas.", "properties": {"valence offset": {"bar": "missed, with a mean error in a change of 0.92 eV, against a bar of 0.35 and 1.76 for predicting no change", "least_change_taken_as_resolved": "0.95 eV"}, "conduction offset": {"bar": "missed, with a mean error in a change of 0.70 eV, against a bar of 0.35 and 1.42 for predicting no change", "least_change_taken_as_resolved": "0.95 eV"}}}, "no_result": "The band edges of bulk Rb₂Se₅ couldn't be calculated, so no DFT was run on the interface. The electrons did not reach self-consistency.", "run_times": ["r²SCAN+rVV10 potentials and edges of a bulk crystal in our DFT code, 2 runs (12 to 28 atoms): 11 to 22 s each on 16 vCPUs (AMD EPYC).", "HSE06 band edges of a bulk crystal in our DFT code (28 atoms): 33 s on 60 vCPUs (AMD EPYC).", "HSE06 band edges of a bulk crystal in our DFT code (12 atoms): 14 s on 16 vCPUs (AMD EPYC)."]}